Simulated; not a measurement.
{"formula": "La4GeSi3", "space_group": "Pmm2", "property": "plasma frequency and Fermi velocity", "method": {"name": "r²SCAN", "program": "The DFT code and BoltzTraP2 26.3.1", "known_error": "In our tests on 28 metals, its plasma frequencies missed the measured ones by 13% in the median and were mostly too high, most of all in the magnets Fe and FeSn, at 1.7 and 2.6 times the measured."}, "notes": ["BoltzTraP2 interpolated the bands from 441 irreducible k-points. The sums over the Fermi surface are at 300 K, without spin–orbit coupling. The plasma frequency is Drude's, unscreened. All electrons are taken to have one mean free path λ, which isn't calculated. Correlations that make electrons heavier are left out.", "These are the figures of the magnetic order that is given, and can change much with that order.", "The remaining notes are on the crystal's structure and ground state.", "r²SCAN can give a metal moments that are too large, or that the real one lacks, and can choose the wrong order."], "values": {"plasma_frequency_eV": 2.81, "rms_fermi_velocity_1e5_m_per_s": 4.07, "resistivity_times_mean_free_path_1e-16_ohm_m2": 26.1, "lowest_plasma_frequency_eV": 1.78, "highest_plasma_frequency_eV": 3.88, "resistivity_times_mean_free_path_along_best_axis_1e-16_ohm_m2": 14.4, "resistivity_times_mean_free_path_along_worst_axis_1e-16_ohm_m2": 61.5, "spin_polarisation_of_current_percent": 1}, "structure": {"cell": {"a": 4.03, "b": 4.565, "c": 11.39}, "sites": [["La", "1a", 0, 0, 0], ["La", "1b", 0, 0.5, 0.4975], ["La", "1c", 0.5, 0, 0.2822], ["La", "1d", 0.5, 0.5, 0.7831], ["Ge", "1a", 0, 0, 0.7099], ["Si", "1b", 0, 0.5, 0.2063], ["Si", "1c", 0.5, 0, 0.5704], ["Si", "1d", 0.5, 0.5, 0.0748]], "relaxed_in": "r²SCAN", "starting_structure": "a guess, made by putting other elements into another crystal's structure, and relaxing or resizing it with learned potentials"}, "ground_state": {"method": "r²SCAN", "program": "dft", "energy_above_hull_meV_per_atom": 15, "magnetic_order": "ferrimagnetic"}, "notes_on_the_results": {"notes": ["The plasma frequency is 3.88 eV along a, 2.36 along b and 1.78 along c, with a root mean square of 2.81.", "The resistivity times λ is 14.4 × 10⁻¹⁶ Ω m² along a, 34.6 along b and 61.5 along c, with a harmonic mean of 26.1.", "The mean plasma frequency is 2.00 eV for the spin of the positive moments and 1.98 eV for the spin of the negative moments, which add in squares. In these sums the two spins have 0.24 and 0.24 states per eV and atom, with root-mean-square velocities of 4.08 and 4.05 × 10⁵ m/s. With one relaxation time, the current's spin polarisation is 1%, in favour of the spin of the positive moments."]}, "run_times": {"this_property": ["r²SCAN single point with band energies, 5 runs (8 atoms, 504 k-points, spin-polarised): from 25 s (bands at 72 k-points) to 48 s (bands at 320 k-points) on 16 vCPUs, summing to 3.2 min.", "BoltzTraP2, band interpolation and Boltzmann transport, 3 runs (8 atoms): from 4 s (12 bands, 72 irreducible k-points) to 5 s (14 bands, 441 irreducible k-points) on 4 vCPUs (AMD EPYC), summing to 13 s.", "Together these used 52 vCPU-minutes."]}}